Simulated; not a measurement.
{"series": "added HX (7.0 per nm², or 1 for each (1×1) cell of the unreconstructed face), on bare α-MoO₃(010)", "what_changes": "the halogen X", "about": "These values are gathered from the members' own records, and the series may have further members that aren't given here. A pair of members is compared in the methods that have both. The methods disagree on it if two put it in opposite orders, each by more than any stated margin, and it's otherwise too close to tell if one is within that margin. Signs are counted likewise. A percentage is null where the mean size is within the margin. Agreement between methods doesn't show that they're right.", "quantities": [{"quantity": "the mean energy of HX(g) → HX(surface, split or whole), in eV", "methods_and_checks": ["r²SCAN+rVV10, on the lowest structures that a search on learned potentials and DFT's relaxations found. A mean or a change counts from the starting surface. RPBE, rev-vdW-DF2 and HSE06 are single points on the r²SCAN+rVV10 structures and lattice, and of those only rev-vdW-DF2 has dispersion. The cell keeps the untreated lattice, so a modified layer can be strained. Energies have no zero-point, thermal or spin–orbit terms, and none is a barrier. These values haven't been checked against measurements."], "members": [{"member": "F", "note": "Back bonds broken in the cell: 7. Added atoms that lie beneath a neighbour, other than H on N, O or a halogen: 2. Atoms other than H, N, O, S and halogens that lie over 1.2 Å from the starting places that they best match: 1 Mo (up to 3.3 Å; 1 lifted by over 1.5 Å, and at most 3.1). Still whole: 2 of the 9 HF. Formed, and still on the surface: 1 H₂O and 1 H₃O⁺.", "r²SCAN+rVV10": -0.59, "RPBE": -0.32, "rev-vdW-DF2": -0.51, "HSE06": -0.43}, {"member": "Cl", "note": "Back bonds broken in the cell: 8. Added atoms that lie beneath a neighbour, other than H on N, O or a halogen: 3. Atoms other than H, N, O, S and halogens that lie over 1.2 Å from the starting places that they best match: 3 Mo (up to 4.7 Å; 3 lifted by over 1.5 Å, and at most 4.2). Still whole: 0 of the 9 HCl. Formed, and still on the surface: 1 H₂O (1 bonded to an atom of the surface) and 2 H₃O⁺.", "r²SCAN+rVV10": -0.42, "RPBE": -0.09, "rev-vdW-DF2": -0.38, "HSE06": -0.25}, {"member": "Br", "note": "Back bonds broken in the cell: 9. Added atoms that lie beneath a neighbour, other than H on N, O or a halogen: 3. Atoms other than H, N, O, S and halogens that lie over 1.2 Å from the starting places that they best match: 3 Mo (up to 4.7 Å; 3 lifted by over 1.5 Å, and at most 3.5). Still whole: 0 of the 9 HBr. Formed, and still on the surface: 3 H₂O.", "r²SCAN+rVV10": -0.53, "RPBE": -0.1, "rev-vdW-DF2": -0.49, "HSE06": -0.29}], "agreement": {"margin": 0.03, "all methods": {"on_each_member's_sign": {"agree": 3, "disagree": 0}, "on_each_pair's_order": {"agree": 1, "disagree": 0, "too_close_to_tell": 2}}, "RPBE against r²SCAN+rVV10": {"on_each_member's_sign": {"agree": 3, "disagree": 0}, "on_each_pair's_order": {"agree": 2, "disagree": 0, "too_close_to_tell": 1}, "mean_difference": 0.343, "mean_absolute_difference_as_percent_of_the_mean_size": 66.9, "mean_absolute_difference_in_changes_between_members_as_percent_of_their_mean_size": 94.1}, "rev-vdW-DF2 against r²SCAN+rVV10": {"on_each_member's_sign": {"agree": 3, "disagree": 0}, "on_each_pair's_order": {"agree": 2, "disagree": 0, "too_close_to_tell": 1}, "mean_difference": 0.0533, "mean_absolute_difference_as_percent_of_the_mean_size": 10.4, "mean_absolute_difference_in_changes_between_members_as_percent_of_their_mean_size": 23.5}, "HSE06 against r²SCAN+rVV10": {"on_each_member's_sign": {"agree": 3, "disagree": 0}, "on_each_pair's_order": {"agree": 3, "disagree": 0}, "mean_difference": 0.19, "mean_absolute_difference_as_percent_of_the_mean_size": 37.0, "mean_absolute_difference_in_changes_between_members_as_percent_of_their_mean_size": 47.1}}}, {"quantity": "the rise of the vacuum level over the slab's inside, in eV", "methods_and_checks": ["r²SCAN+rVV10, on the lowest structures that a search on learned potentials and DFT's relaxations found. A mean or a change counts from the starting surface. RPBE, rev-vdW-DF2 and HSE06 are single points on the r²SCAN+rVV10 structures and lattice, and of those only rev-vdW-DF2 has dispersion. The cell keeps the untreated lattice, so a modified layer can be strained. Energies have no zero-point, thermal or spin–orbit terms, and none is a barrier. These values haven't been checked against measurements. A rebuilt layer's shift of levels depends on the structure that its search ended in, which all the methods share. In 76 such layers a second search moved it by a mean 22% (0.24 eV) in r²SCAN+rVV10, and by up to 2 eV, with a change of sign. It moved 78 plain overlayers' shifts by a mean 4%, and seven of those by 0.05 to 0.5 eV."], "members": [{"member": "F", "r²SCAN+rVV10": -0.5, "RPBE": -0.49, "rev-vdW-DF2": -0.48, "HSE06": -0.51}, {"member": "Cl", "r²SCAN+rVV10": -0.67, "RPBE": -0.62, "rev-vdW-DF2": -0.68, "HSE06": -0.66}, {"member": "Br", "r²SCAN+rVV10": -1.37, "RPBE": -1.31, "rev-vdW-DF2": -1.39, "HSE06": -1.39}], "agreement": {"margin": 0.03, "all methods": {"on_each_member's_sign": {"agree": 3, "disagree": 0}, "on_each_pair's_order": {"agree": 3, "disagree": 0}}, "RPBE against r²SCAN+rVV10": {"on_each_member's_sign": {"agree": 3, "disagree": 0}, "on_each_pair's_order": {"agree": 3, "disagree": 0}, "mean_difference": 0.04, "mean_absolute_difference_as_percent_of_the_mean_size": 4.7, "mean_absolute_difference_in_changes_between_members_as_percent_of_their_mean_size": 5.7}, "rev-vdW-DF2 against r²SCAN+rVV10": {"on_each_member's_sign": {"agree": 3, "disagree": 0}, "on_each_pair's_order": {"agree": 3, "disagree": 0}, "mean_difference": -0.00333, "mean_absolute_difference_as_percent_of_the_mean_size": 2.0, "mean_absolute_difference_in_changes_between_members_as_percent_of_their_mean_size": 4.6}, "HSE06 against r²SCAN+rVV10": {"on_each_member's_sign": {"agree": 3, "disagree": 0}, "on_each_pair's_order": {"agree": 3, "disagree": 0}, "mean_difference": -0.00667, "mean_absolute_difference_as_percent_of_the_mean_size": 1.6, "mean_absolute_difference_in_changes_between_members_as_percent_of_their_mean_size": 3.4}}}, {"quantity": "the energy to take off H₂O(g), in eV", "methods_and_checks": ["r²SCAN+rVV10. Each value is one local removal from the lowest structure that a search found, with ligands from within 5 Å. What stays behind was only relaxed, so a value is an upper bound, and can jump by several eV between members with the atom that was within reach and how well its hole heals. All the methods share those structures, so their agreement doesn't make such a jump a trend in etching. None has been checked against a measurement. RPBE, rev-vdW-DF2 and HSE06 are single points on the r²SCAN+rVV10 structures and lattice, and of those only rev-vdW-DF2 has dispersion. The cell keeps the untreated lattice, so a modified layer can be strained. Energies have no zero-point, thermal or spin–orbit terms, and none is a barrier."], "members": [{"member": "F", "note": "Bonds cut: 1 O–H. It had 2 of its 2 ligands already.", "r²SCAN+rVV10": 0.92, "RPBE": 0.63, "rev-vdW-DF2": 0.87, "HSE06": 0.8}, {"member": "Cl", "note": "Bonds cut: 1 Mo–O and 2 O–H. It had none of its 2 ligands, and took 2 from other atoms.", "r²SCAN+rVV10": 0.97, "RPBE": 0.38, "rev-vdW-DF2": 0.85, "HSE06": 0.72}, {"member": "Br", "note": "Bonds cut: none. It had 2 of its 2 ligands already.", "r²SCAN+rVV10": 0.92, "RPBE": 0.11, "rev-vdW-DF2": 0.82, "HSE06": 0.52}], "agreement": {"margin": 0.03, "all methods": {"on_each_member's_sign": {"agree": 3, "disagree": 0}, "on_each_pair's_order": {"agree": 0, "disagree": 1, "too_close_to_tell": 2}}, "RPBE against r²SCAN+rVV10": {"on_each_member's_sign": {"agree": 3, "disagree": 0}, "on_each_pair's_order": {"agree": 1, "disagree": 1, "too_close_to_tell": 1}, "mean_difference": -0.563, "mean_absolute_difference_as_percent_of_the_mean_size": 60.1, "mean_absolute_difference_in_changes_between_members_as_percent_of_their_mean_size": 1040.0}, "rev-vdW-DF2 against r²SCAN+rVV10": {"on_each_member's_sign": {"agree": 3, "disagree": 0}, "on_each_pair's_order": {"agree": 0, "disagree": 0, "too_close_to_tell": 3}, "mean_difference": -0.09, "mean_absolute_difference_as_percent_of_the_mean_size": 9.6, "mean_absolute_difference_in_changes_between_members_as_percent_of_their_mean_size": 140.0}, "HSE06 against r²SCAN+rVV10": {"on_each_member's_sign": {"agree": 3, "disagree": 0}, "on_each_pair's_order": {"agree": 1, "disagree": 1, "too_close_to_tell": 1}, "mean_difference": -0.257, "mean_absolute_difference_as_percent_of_the_mean_size": 27.4, "mean_absolute_difference_in_changes_between_members_as_percent_of_their_mean_size": 560.0}}}]}